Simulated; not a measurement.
{"series": "Thermal ALD from NiCp2 and SiH2Cl2", "what_changes": "the film or its face", "about": "These values are gathered from the members' own records, and the series may have further members that aren't given here. A pair of members is compared in the methods that have both. The methods disagree on it if two put it in opposite orders, each by more than any stated margin, and it's otherwise too close to tell if one is within that margin. Signs are counted likewise. A percentage is null where the mean size is within the margin. Agreement between methods doesn't show that they're right.", "quantities": [{"quantity": "the lowest temperature at which the precursor by itself goes on depositing its metal, or a carbide, nitride, oxide or phosphide of it, in K", "methods_and_checks": ["Our own mean-field simulations of thermal ALD on one face of the film, every 25 °C from 50 to 650 °C, with rate constants from plane-wave DFT: rev-vdW-DF2's structures and vibrations, and each functional's single points. Doses are 10 Pa of the precursor for 2 s and 100 Pa of each co-reactant for 10 s. optB88-vdW is close kin to rev-vdW-DF2, and RPBE has no dispersion, which can give a molecule a false barrier to landing. The model has only the film's own surface and buries free carbon only where a quantity says so, so it can miss the decomposition that ends a real window. It assumes that by-products never return, so that an uphill cycle can run, that a dose of Si or B limits itself, and that just one layer of a compound film can react in a cycle, and mixes freely. It also assumes that H and a co-reactant's own species don't crowd the precursor's, though in DFT's layers they do. Many windows rest on that, so a note gives rev-vdW-DF2's value with shared crowding where it differs. Each cycle has its own list of steps, whose choice can change a carbon-bearing precursor's growth hundreds of times, and decide whether there is any. A full layer can jam, since a step's products need their whole size in it, which can give a false lack of growth. Growth can be very sensitive to those sizes: making one residue 7% smaller cut one cycle's a hundredfold, and giving fragments that differ only in H their own sizes, in place of one, moved some onsets by over 200 K, in several functionals alike. Growth counts as the film's where it's near its composition, the precursor doesn't go on depositing with its residues, and no one foreign solid stays favoured, with over one atom a nm² of its foreign elements on the face, through all the doses (in unlimited growth, the precursor's) of the last cycle, or of most of the last ones where they swing. One usually is after some dose, so a real film may be impure. Growth doesn't count as self-limited where a longer dose of the precursor, or of a co-reactant with Al or Zn, was found to raise the deposit steeply, to several layers. All four functionals put every checked deposition from a halide, a carbonyl or RuO4 too far uphill, by about half of its enthalpy's mean size, so a lack of growth, or etching, may be false even where they agree. This model missed our pass mark against published processes (70% of each outcome right, and temperatures within 50 K, better than guessing their median and 75% in order). So did an earlier version, whose cases guided its changes. It ran at its own doses, on flat faces, and is fitted to no case, but wasn't built blind to any. Growth counted, self-limited or not, at any temperature that the paper tried, unless one foreign solid stayed favoured. The figures are rev-vdW-DF2's. Its new cases are too few for a pass. Of 6 processes that grew the metal, it grew it in 3, but all of those are just old cases with one more dose. In 6 that grew an oxide or a nitride, it grew no metal, but nothing else either. For 7 precursors, its temperatures of decomposition were a mean 219 K from the published ones (42% of the absolute temperature; +162 K with its sign), or 120 K (23%; +40 K) if their carbon can become graphite, against 85 K for guessing their median. Many of the published ones are only upper bounds, and one is disputed. On the old cases, which are no test of the changes, it grew the metal in 19 of the 24 that did (RPBE in 4, and rev-vdW-DF2 in 2 if every adsorbate crowds every other), and wrongly in 3 of the 11 that didn't. It was off by 78 K (16%; +58 K) in 18 lowest reported temperatures of growth, against 47 K for guessing, and by 267 K (50%; +255 K) in 8 of decomposition, or 126 K (24%; +37 K) with graphite, against 86 K. Temperatures outside 50 to 650 °C count as those ends, and without graphite 9 of the 15 precursors didn't decompose below 650 °C. Most of the processes that grew the metal burn the ligands of Ru, Rh or Ir, and none confirms the model's growth from a chloride, or of a silicide or an aluminide. The model also missed our pass mark on published processes for Co, Cu, Ni, Pt, W and four nitrides, with no silicide or aluminide among them. They were listed beforehand, but the model was then changed after runs on closely related cycles, and a few weren't calculated. In rev-vdW-DF2 it grew the metal in 13 of 15 that did (7 if every adsorbate crowds every other, and 4 in RPBE), though two of those were only a Cu precursor's own decomposition. The count stayed at 13 until more of nitrogen's steps were added, which made it 14, but that came after these results had been seen, so the gain is no test. It grew the metal in just 2 of 12 more that had been set aside as poorer tests. It grew a conducting nitride in 2 of 10 that did, and only from 450 °C. Of 28 that gave an oxide, another nitride or nothing, it wrongly grew the conductor in 11 (4 with that crowding), and nothing in 14. With O₂ or O₃ as the only co-reactant, all 12 processes of Co, Cu, Ni and W really gave oxides, but it gave the metal in 7. It was off by a mean 122 K (23% of the absolute temperature; +89 K with its sign) in 11 lowest reported temperatures of growth, most of all on the nitrides, against 79 K for guessing their median. In 11 temperatures of decomposition, many only bounds and none on Cu or Ni, it was off by 264 K (51%; +264 K), or 135 K (26%; +84 K) with graphite, against 66 K. Those figures count as 650 °C the 2 that didn't grow below that, and the 7 that didn't decompose (1 with graphite)."], "members": [{"member": "NiSi(010)", "note": "No temperature can be given in r²SCAN+rVV10 and RPBE. With shared crowding, 698 K. Any metal from the precursor by itself grows at this compound face's rates, though it would soon cover the face, so such growth may be false. The precursor's carbon has no sink in the model's main runs, so any that stays shuts the face, and limits the growth by assumption. A lack of deposition by the precursor alone, or a window's upper end, is therefore no sign that it's stable. In the other limit, if its carbon can also become graphite with no barrier, which may be too easy, the precursor alone first goes on depositing at 375 °C in rev-vdW-DF2. Only bare C atoms and chains become graphite, so any other fragments can jam the face, and delay that by over 100 K.", "rev-vdW-DF2": 723.0, "optB88-vdW": 723.0}, {"member": "NiSi(111)", "note": "No temperature can be given in rev-vdW-DF2, r²SCAN+rVV10, optB88-vdW and RPBE. With shared crowding, 898 K. The precursor's carbon has no sink in the model's main runs, so any that stays shuts the face, and limits the growth by assumption. A lack of deposition by the precursor alone, or a window's upper end, is therefore no sign that it's stable. In the other limit, if its carbon can also become graphite with no barrier, which may be too easy, the precursor alone first goes on depositing at 525 °C in rev-vdW-DF2. Only bare C atoms and chains become graphite, so any other fragments can jam the face, and delay that by over 100 K."}, {"member": "NiSi₂(111)", "note": "No temperature can be given in r²SCAN+rVV10 and RPBE. Any metal from the precursor by itself grows at this compound face's rates, though it would soon cover the face, so such growth may be false. The precursor's carbon has no sink in the model's main runs, so any that stays shuts the face, and limits the growth by assumption. A lack of deposition by the precursor alone, or a window's upper end, is therefore no sign that it's stable. In the other limit, if its carbon can also become graphite with no barrier, which may be too easy, the precursor alone first goes on depositing at 625 °C in rev-vdW-DF2. Only bare C atoms and chains become graphite, so any other fragments can jam the face, and delay that by over 100 K.", "rev-vdW-DF2": 923.0, "optB88-vdW": 898.0}, {"member": "δ-Ni₂Si(100)", "note": "No temperature can be given in rev-vdW-DF2, r²SCAN+rVV10, optB88-vdW and RPBE. With shared crowding, 798 K. The precursor's carbon has no sink in the model's main runs, so any that stays shuts the face, and limits the growth by assumption. A lack of deposition by the precursor alone, or a window's upper end, is therefore no sign that it's stable. In the other limit, if its carbon can also become graphite with no barrier, which may be too easy, the precursor alone first goes on depositing at 450 °C in rev-vdW-DF2. Only bare C atoms and chains become graphite, so any other fragments can jam the face, and delay that by over 100 K."}], "agreement": {"margin": 25.0, "optB88-vdW against rev-vdW-DF2": {"on_each_member's_sign": {"agree": 2, "disagree": 0}, "on_each_pair's_order": {"agree": 1, "disagree": 0}, "mean_difference": -12.5, "mean_absolute_difference_as_percent_of_the_mean_size": 1.5, "mean_absolute_difference_in_changes_between_members_as_percent_of_their_mean_size": 12.5}}}, {"quantity": "the lowest temperature at which one dose of the precursor by itself leaves a C atom a nm² in broken ligands, in K", "methods_and_checks": ["Our own mean-field simulations of thermal ALD on one face of the film, every 25 °C from 50 to 650 °C, with rate constants from plane-wave DFT: rev-vdW-DF2's structures and vibrations, and each functional's single points. Doses are 10 Pa of the precursor for 2 s and 100 Pa of each co-reactant for 10 s. optB88-vdW is close kin to rev-vdW-DF2, and RPBE has no dispersion, which can give a molecule a false barrier to landing. The model has only the film's own surface and buries free carbon only where a quantity says so, so it can miss the decomposition that ends a real window. It assumes that by-products never return, so that an uphill cycle can run, that a dose of Si or B limits itself, and that just one layer of a compound film can react in a cycle, and mixes freely. It also assumes that H and a co-reactant's own species don't crowd the precursor's, though in DFT's layers they do. Many windows rest on that, so a note gives rev-vdW-DF2's value with shared crowding where it differs. Each cycle has its own list of steps, whose choice can change a carbon-bearing precursor's growth hundreds of times, and decide whether there is any. A full layer can jam, since a step's products need their whole size in it, which can give a false lack of growth. Growth can be very sensitive to those sizes: making one residue 7% smaller cut one cycle's a hundredfold, and giving fragments that differ only in H their own sizes, in place of one, moved some onsets by over 200 K, in several functionals alike. Growth counts as the film's where it's near its composition, the precursor doesn't go on depositing with its residues, and no one foreign solid stays favoured, with over one atom a nm² of its foreign elements on the face, through all the doses (in unlimited growth, the precursor's) of the last cycle, or of most of the last ones where they swing. One usually is after some dose, so a real film may be impure. Growth doesn't count as self-limited where a longer dose of the precursor, or of a co-reactant with Al or Zn, was found to raise the deposit steeply, to several layers. All four functionals put every checked deposition from a halide, a carbonyl or RuO4 too far uphill, by about half of its enthalpy's mean size, so a lack of growth, or etching, may be false even where they agree. This model missed our pass mark against published processes (70% of each outcome right, and temperatures within 50 K, better than guessing their median and 75% in order). So did an earlier version, whose cases guided its changes. It ran at its own doses, on flat faces, and is fitted to no case, but wasn't built blind to any. Growth counted, self-limited or not, at any temperature that the paper tried, unless one foreign solid stayed favoured. The figures are rev-vdW-DF2's. Its new cases are too few for a pass. Of 6 processes that grew the metal, it grew it in 3, but all of those are just old cases with one more dose. In 6 that grew an oxide or a nitride, it grew no metal, but nothing else either. For 7 precursors, its temperatures of decomposition were a mean 219 K from the published ones (42% of the absolute temperature; +162 K with its sign), or 120 K (23%; +40 K) if their carbon can become graphite, against 85 K for guessing their median. Many of the published ones are only upper bounds, and one is disputed. On the old cases, which are no test of the changes, it grew the metal in 19 of the 24 that did (RPBE in 4, and rev-vdW-DF2 in 2 if every adsorbate crowds every other), and wrongly in 3 of the 11 that didn't. It was off by 78 K (16%; +58 K) in 18 lowest reported temperatures of growth, against 47 K for guessing, and by 267 K (50%; +255 K) in 8 of decomposition, or 126 K (24%; +37 K) with graphite, against 86 K. Temperatures outside 50 to 650 °C count as those ends, and without graphite 9 of the 15 precursors didn't decompose below 650 °C. Most of the processes that grew the metal burn the ligands of Ru, Rh or Ir, and none confirms the model's growth from a chloride, or of a silicide or an aluminide. The model also missed our pass mark on published processes for Co, Cu, Ni, Pt, W and four nitrides, with no silicide or aluminide among them. They were listed beforehand, but the model was then changed after runs on closely related cycles, and a few weren't calculated. In rev-vdW-DF2 it grew the metal in 13 of 15 that did (7 if every adsorbate crowds every other, and 4 in RPBE), though two of those were only a Cu precursor's own decomposition. The count stayed at 13 until more of nitrogen's steps were added, which made it 14, but that came after these results had been seen, so the gain is no test. It grew the metal in just 2 of 12 more that had been set aside as poorer tests. It grew a conducting nitride in 2 of 10 that did, and only from 450 °C. Of 28 that gave an oxide, another nitride or nothing, it wrongly grew the conductor in 11 (4 with that crowding), and nothing in 14. With O₂ or O₃ as the only co-reactant, all 12 processes of Co, Cu, Ni and W really gave oxides, but it gave the metal in 7. It was off by a mean 122 K (23% of the absolute temperature; +89 K with its sign) in 11 lowest reported temperatures of growth, most of all on the nitrides, against 79 K for guessing their median. In 11 temperatures of decomposition, many only bounds and none on Cu or Ni, it was off by 264 K (51%; +264 K), or 135 K (26%; +84 K) with graphite, against 66 K. Those figures count as 650 °C the 2 that didn't grow below that, and the 7 that didn't decompose (1 with graphite)."], "members": [{"member": "NiSi(010)", "note": "None up to 923 K in RPBE. Perhaps lower in rev-vdW-DF2, r²SCAN+rVV10 and optB88-vdW. Any metal from the precursor by itself grows at this compound face's rates, though it would soon cover the face, so such growth may be false. The precursor's carbon has no sink in the model's main runs, so any that stays shuts the face, and limits the growth by assumption. A lack of deposition by the precursor alone, or a window's upper end, is therefore no sign that it's stable. In the other limit, if its carbon can also become graphite with no barrier, which may be too easy, the precursor alone first goes on depositing at 375 °C in rev-vdW-DF2. Only bare C atoms and chains become graphite, so any other fragments can jam the face, and delay that by over 100 K.", "rev-vdW-DF2": 323.0, "r²SCAN+rVV10": 323.0, "optB88-vdW": 323.0}, {"member": "NiSi(111)", "note": "None up to 923 K in RPBE. Perhaps lower in rev-vdW-DF2, r²SCAN+rVV10 and optB88-vdW. The precursor's carbon has no sink in the model's main runs, so any that stays shuts the face, and limits the growth by assumption. A lack of deposition by the precursor alone, or a window's upper end, is therefore no sign that it's stable. In the other limit, if its carbon can also become graphite with no barrier, which may be too easy, the precursor alone first goes on depositing at 525 °C in rev-vdW-DF2. Only bare C atoms and chains become graphite, so any other fragments can jam the face, and delay that by over 100 K.", "rev-vdW-DF2": 323.0, "r²SCAN+rVV10": 323.0, "optB88-vdW": 323.0}, {"member": "NiSi₂(111)", "note": "None up to 923 K in RPBE. Perhaps lower in rev-vdW-DF2 and optB88-vdW. With shared crowding, 473 K. Any metal from the precursor by itself grows at this compound face's rates, though it would soon cover the face, so such growth may be false. The precursor's carbon has no sink in the model's main runs, so any that stays shuts the face, and limits the growth by assumption. A lack of deposition by the precursor alone, or a window's upper end, is therefore no sign that it's stable. In the other limit, if its carbon can also become graphite with no barrier, which may be too easy, the precursor alone first goes on depositing at 625 °C in rev-vdW-DF2. Only bare C atoms and chains become graphite, so any other fragments can jam the face, and delay that by over 100 K.", "rev-vdW-DF2": 323.0, "r²SCAN+rVV10": 348.0, "optB88-vdW": 323.0}, {"member": "δ-Ni₂Si(100)", "note": "None up to 923 K in RPBE. Perhaps lower in rev-vdW-DF2, r²SCAN+rVV10 and optB88-vdW. With shared crowding, 373 K. The precursor's carbon has no sink in the model's main runs, so any that stays shuts the face, and limits the growth by assumption. A lack of deposition by the precursor alone, or a window's upper end, is therefore no sign that it's stable. In the other limit, if its carbon can also become graphite with no barrier, which may be too easy, the precursor alone first goes on depositing at 450 °C in rev-vdW-DF2. Only bare C atoms and chains become graphite, so any other fragments can jam the face, and delay that by over 100 K.", "rev-vdW-DF2": 323.0, "r²SCAN+rVV10": 323.0, "optB88-vdW": 323.0}], "agreement": {"margin": 25.0, "all methods": {"on_each_member's_sign": {"agree": 4, "disagree": 0}, "on_each_pair's_order": {"agree": 0, "disagree": 0, "too_close_to_tell": 6}}, "r²SCAN+rVV10 against rev-vdW-DF2": {"on_each_member's_sign": {"agree": 4, "disagree": 0}, "on_each_pair's_order": {"agree": 0, "disagree": 0, "too_close_to_tell": 6}, "mean_difference": 6.25, "mean_absolute_difference_as_percent_of_the_mean_size": 1.9, "mean_absolute_difference_in_changes_between_members_as_percent_of_their_mean_size": null}, "optB88-vdW against rev-vdW-DF2": {"on_each_member's_sign": {"agree": 4, "disagree": 0}, "on_each_pair's_order": {"agree": 0, "disagree": 0, "too_close_to_tell": 6}, "mean_difference": 0.0, "mean_absolute_difference_as_percent_of_the_mean_size": 0.0, "mean_absolute_difference_in_changes_between_members_as_percent_of_their_mean_size": null}}}, {"quantity": "the lowest temperature at which the precursor by itself goes on depositing if its carbon can also become graphite with no barrier, in K", "methods_and_checks": ["Our own mean-field simulations of thermal ALD on one face of the film, every 25 °C from 50 to 650 °C, with rate constants from plane-wave DFT: rev-vdW-DF2's structures and vibrations, and each functional's single points. Doses are 10 Pa of the precursor for 2 s and 100 Pa of each co-reactant for 10 s. optB88-vdW is close kin to rev-vdW-DF2, and RPBE has no dispersion, which can give a molecule a false barrier to landing. The model has only the film's own surface and buries free carbon only where a quantity says so, so it can miss the decomposition that ends a real window. It assumes that by-products never return, so that an uphill cycle can run, that a dose of Si or B limits itself, and that just one layer of a compound film can react in a cycle, and mixes freely. It also assumes that H and a co-reactant's own species don't crowd the precursor's, though in DFT's layers they do. Many windows rest on that, so a note gives rev-vdW-DF2's value with shared crowding where it differs. Each cycle has its own list of steps, whose choice can change a carbon-bearing precursor's growth hundreds of times, and decide whether there is any. A full layer can jam, since a step's products need their whole size in it, which can give a false lack of growth. Growth can be very sensitive to those sizes: making one residue 7% smaller cut one cycle's a hundredfold, and giving fragments that differ only in H their own sizes, in place of one, moved some onsets by over 200 K, in several functionals alike. Growth counts as the film's where it's near its composition, the precursor doesn't go on depositing with its residues, and no one foreign solid stays favoured, with over one atom a nm² of its foreign elements on the face, through all the doses (in unlimited growth, the precursor's) of the last cycle, or of most of the last ones where they swing. One usually is after some dose, so a real film may be impure. Growth doesn't count as self-limited where a longer dose of the precursor, or of a co-reactant with Al or Zn, was found to raise the deposit steeply, to several layers. All four functionals put every checked deposition from a halide, a carbonyl or RuO4 too far uphill, by about half of its enthalpy's mean size, so a lack of growth, or etching, may be false even where they agree. This model missed our pass mark against published processes (70% of each outcome right, and temperatures within 50 K, better than guessing their median and 75% in order). So did an earlier version, whose cases guided its changes. It ran at its own doses, on flat faces, and is fitted to no case, but wasn't built blind to any. Growth counted, self-limited or not, at any temperature that the paper tried, unless one foreign solid stayed favoured. The figures are rev-vdW-DF2's. Its new cases are too few for a pass. Of 6 processes that grew the metal, it grew it in 3, but all of those are just old cases with one more dose. In 6 that grew an oxide or a nitride, it grew no metal, but nothing else either. For 7 precursors, its temperatures of decomposition were a mean 219 K from the published ones (42% of the absolute temperature; +162 K with its sign), or 120 K (23%; +40 K) if their carbon can become graphite, against 85 K for guessing their median. Many of the published ones are only upper bounds, and one is disputed. On the old cases, which are no test of the changes, it grew the metal in 19 of the 24 that did (RPBE in 4, and rev-vdW-DF2 in 2 if every adsorbate crowds every other), and wrongly in 3 of the 11 that didn't. It was off by 78 K (16%; +58 K) in 18 lowest reported temperatures of growth, against 47 K for guessing, and by 267 K (50%; +255 K) in 8 of decomposition, or 126 K (24%; +37 K) with graphite, against 86 K. Temperatures outside 50 to 650 °C count as those ends, and without graphite 9 of the 15 precursors didn't decompose below 650 °C. Most of the processes that grew the metal burn the ligands of Ru, Rh or Ir, and none confirms the model's growth from a chloride, or of a silicide or an aluminide. The model also missed our pass mark on published processes for Co, Cu, Ni, Pt, W and four nitrides, with no silicide or aluminide among them. They were listed beforehand, but the model was then changed after runs on closely related cycles, and a few weren't calculated. In rev-vdW-DF2 it grew the metal in 13 of 15 that did (7 if every adsorbate crowds every other, and 4 in RPBE), though two of those were only a Cu precursor's own decomposition. The count stayed at 13 until more of nitrogen's steps were added, which made it 14, but that came after these results had been seen, so the gain is no test. It grew the metal in just 2 of 12 more that had been set aside as poorer tests. It grew a conducting nitride in 2 of 10 that did, and only from 450 °C. Of 28 that gave an oxide, another nitride or nothing, it wrongly grew the conductor in 11 (4 with that crowding), and nothing in 14. With O₂ or O₃ as the only co-reactant, all 12 processes of Co, Cu, Ni and W really gave oxides, but it gave the metal in 7. It was off by a mean 122 K (23% of the absolute temperature; +89 K with its sign) in 11 lowest reported temperatures of growth, most of all on the nitrides, against 79 K for guessing their median. In 11 temperatures of decomposition, many only bounds and none on Cu or Ni, it was off by 264 K (51%; +264 K), or 135 K (26%; +84 K) with graphite, against 66 K. Those figures count as 650 °C the 2 that didn't grow below that, and the 7 that didn't decompose (1 with graphite)."], "members": [{"member": "NiSi(010)", "note": "No temperature can be given in RPBE. With shared crowding, 673 K. Any metal from the precursor by itself grows at this compound face's rates, though it would soon cover the face, so such growth may be false. The precursor's carbon has no sink in the model's main runs, so any that stays shuts the face, and limits the growth by assumption. A lack of deposition by the precursor alone, or a window's upper end, is therefore no sign that it's stable. In the other limit, if its carbon can also become graphite with no barrier, which may be too easy, the precursor alone first goes on depositing at 375 °C in rev-vdW-DF2. Only bare C atoms and chains become graphite, so any other fragments can jam the face, and delay that by over 100 K.", "rev-vdW-DF2": 648.0, "r²SCAN+rVV10": 673.0, "optB88-vdW": 673.0}, {"member": "NiSi(111)", "note": "No temperature can be given in RPBE. With shared crowding, 823 K. The precursor's carbon has no sink in the model's main runs, so any that stays shuts the face, and limits the growth by assumption. A lack of deposition by the precursor alone, or a window's upper end, is therefore no sign that it's stable. In the other limit, if its carbon can also become graphite with no barrier, which may be too easy, the precursor alone first goes on depositing at 525 °C in rev-vdW-DF2. Only bare C atoms and chains become graphite, so any other fragments can jam the face, and delay that by over 100 K.", "rev-vdW-DF2": 798.0, "r²SCAN+rVV10": 773.0, "optB88-vdW": 773.0}, {"member": "NiSi₂(111)", "note": "No temperature can be given in r²SCAN+rVV10 and RPBE. With shared crowding, none. Any metal from the precursor by itself grows at this compound face's rates, though it would soon cover the face, so such growth may be false. The precursor's carbon has no sink in the model's main runs, so any that stays shuts the face, and limits the growth by assumption. A lack of deposition by the precursor alone, or a window's upper end, is therefore no sign that it's stable. In the other limit, if its carbon can also become graphite with no barrier, which may be too easy, the precursor alone first goes on depositing at 625 °C in rev-vdW-DF2. Only bare C atoms and chains become graphite, so any other fragments can jam the face, and delay that by over 100 K.", "rev-vdW-DF2": 898.0, "optB88-vdW": 898.0}, {"member": "δ-Ni₂Si(100)", "note": "No temperature can be given in RPBE. With shared crowding, 748 K. The precursor's carbon has no sink in the model's main runs, so any that stays shuts the face, and limits the growth by assumption. A lack of deposition by the precursor alone, or a window's upper end, is therefore no sign that it's stable. In the other limit, if its carbon can also become graphite with no barrier, which may be too easy, the precursor alone first goes on depositing at 450 °C in rev-vdW-DF2. Only bare C atoms and chains become graphite, so any other fragments can jam the face, and delay that by over 100 K.", "rev-vdW-DF2": 723.0, "r²SCAN+rVV10": 748.0, "optB88-vdW": 723.0}], "agreement": {"margin": 25.0, "all methods": {"on_each_member's_sign": {"agree": 4, "disagree": 0}, "on_each_pair's_order": {"agree": 5, "disagree": 0, "too_close_to_tell": 1}}, "optB88-vdW against rev-vdW-DF2": {"on_each_member's_sign": {"agree": 4, "disagree": 0}, "on_each_pair's_order": {"agree": 6, "disagree": 0}, "mean_difference": 0.0, "mean_absolute_difference_as_percent_of_the_mean_size": 1.6, "mean_absolute_difference_in_changes_between_members_as_percent_of_their_mean_size": 18.2}, "r²SCAN+rVV10 against rev-vdW-DF2": {"on_each_member's_sign": {"agree": 3, "disagree": 0}, "on_each_pair's_order": {"agree": 2, "disagree": 0, "too_close_to_tell": 1}, "mean_difference": 8.33, "mean_absolute_difference_as_percent_of_the_mean_size": 3.5, "mean_absolute_difference_in_changes_between_members_as_percent_of_their_mean_size": 33.3}}}, {"quantity": "the width of the film's window of self-limited growth up to 400 °C, in K (25 for each temperature in it)", "methods_and_checks": ["Our own mean-field simulations of thermal ALD on one face of the film, every 25 °C from 50 to 650 °C, with rate constants from plane-wave DFT: rev-vdW-DF2's structures and vibrations, and each functional's single points. Doses are 10 Pa of the precursor for 2 s and 100 Pa of each co-reactant for 10 s. optB88-vdW is close kin to rev-vdW-DF2, and RPBE has no dispersion, which can give a molecule a false barrier to landing. The model has only the film's own surface and buries free carbon only where a quantity says so, so it can miss the decomposition that ends a real window. It assumes that by-products never return, so that an uphill cycle can run, that a dose of Si or B limits itself, and that just one layer of a compound film can react in a cycle, and mixes freely. It also assumes that H and a co-reactant's own species don't crowd the precursor's, though in DFT's layers they do. Many windows rest on that, so a note gives rev-vdW-DF2's value with shared crowding where it differs. Each cycle has its own list of steps, whose choice can change a carbon-bearing precursor's growth hundreds of times, and decide whether there is any. A full layer can jam, since a step's products need their whole size in it, which can give a false lack of growth. Growth can be very sensitive to those sizes: making one residue 7% smaller cut one cycle's a hundredfold, and giving fragments that differ only in H their own sizes, in place of one, moved some onsets by over 200 K, in several functionals alike. Growth counts as the film's where it's near its composition, the precursor doesn't go on depositing with its residues, and no one foreign solid stays favoured, with over one atom a nm² of its foreign elements on the face, through all the doses (in unlimited growth, the precursor's) of the last cycle, or of most of the last ones where they swing. One usually is after some dose, so a real film may be impure. Growth doesn't count as self-limited where a longer dose of the precursor, or of a co-reactant with Al or Zn, was found to raise the deposit steeply, to several layers. All four functionals put every checked deposition from a halide, a carbonyl or RuO4 too far uphill, by about half of its enthalpy's mean size, so a lack of growth, or etching, may be false even where they agree. This model missed our pass mark against published processes (70% of each outcome right, and temperatures within 50 K, better than guessing their median and 75% in order). So did an earlier version, whose cases guided its changes. It ran at its own doses, on flat faces, and is fitted to no case, but wasn't built blind to any. Growth counted, self-limited or not, at any temperature that the paper tried, unless one foreign solid stayed favoured. The figures are rev-vdW-DF2's. Its new cases are too few for a pass. Of 6 processes that grew the metal, it grew it in 3, but all of those are just old cases with one more dose. In 6 that grew an oxide or a nitride, it grew no metal, but nothing else either. For 7 precursors, its temperatures of decomposition were a mean 219 K from the published ones (42% of the absolute temperature; +162 K with its sign), or 120 K (23%; +40 K) if their carbon can become graphite, against 85 K for guessing their median. Many of the published ones are only upper bounds, and one is disputed. On the old cases, which are no test of the changes, it grew the metal in 19 of the 24 that did (RPBE in 4, and rev-vdW-DF2 in 2 if every adsorbate crowds every other), and wrongly in 3 of the 11 that didn't. It was off by 78 K (16%; +58 K) in 18 lowest reported temperatures of growth, against 47 K for guessing, and by 267 K (50%; +255 K) in 8 of decomposition, or 126 K (24%; +37 K) with graphite, against 86 K. Temperatures outside 50 to 650 °C count as those ends, and without graphite 9 of the 15 precursors didn't decompose below 650 °C. Most of the processes that grew the metal burn the ligands of Ru, Rh or Ir, and none confirms the model's growth from a chloride, or of a silicide or an aluminide. The model also missed our pass mark on published processes for Co, Cu, Ni, Pt, W and four nitrides, with no silicide or aluminide among them. They were listed beforehand, but the model was then changed after runs on closely related cycles, and a few weren't calculated. In rev-vdW-DF2 it grew the metal in 13 of 15 that did (7 if every adsorbate crowds every other, and 4 in RPBE), though two of those were only a Cu precursor's own decomposition. The count stayed at 13 until more of nitrogen's steps were added, which made it 14, but that came after these results had been seen, so the gain is no test. It grew the metal in just 2 of 12 more that had been set aside as poorer tests. It grew a conducting nitride in 2 of 10 that did, and only from 450 °C. Of 28 that gave an oxide, another nitride or nothing, it wrongly grew the conductor in 11 (4 with that crowding), and nothing in 14. With O₂ or O₃ as the only co-reactant, all 12 processes of Co, Cu, Ni and W really gave oxides, but it gave the metal in 7. It was off by a mean 122 K (23% of the absolute temperature; +89 K with its sign) in 11 lowest reported temperatures of growth, most of all on the nitrides, against 79 K for guessing their median. In 11 temperatures of decomposition, many only bounds and none on Cu or Ni, it was off by 264 K (51%; +264 K), or 135 K (26%; +84 K) with graphite, against 66 K. Those figures count as 650 °C the 2 that didn't grow below that, and the 7 that didn't decompose (1 with graphite)."], "members": [{"member": "NiSi(010)", "note": "Any metal from the precursor by itself grows at this compound face's rates, though it would soon cover the face, so such growth may be false. The precursor's carbon has no sink in the model's main runs, so any that stays shuts the face, and limits the growth by assumption. A lack of deposition by the precursor alone, or a window's upper end, is therefore no sign that it's stable. In the other limit, if its carbon can also become graphite with no barrier, which may be too easy, the precursor alone first goes on depositing at 375 °C in rev-vdW-DF2. Only bare C atoms and chains become graphite, so any other fragments can jam the face, and delay that by over 100 K. Growth counts as self-limited at 600 to 650 °C in rev-vdW-DF2, though it's unlimited at a lower temperature. Only thresholds tell the two apart, so it may still rise in step with the dose. Growth counts as self-limited at 600 to 650 °C in optB88-vdW, but may not be saturated, since at up to 100 K less the deposit rises steeply with a longer dose. At 350 °C in optB88-vdW the cycles don't settle, but swing, and their mean is given. Such swings need the model's uniform layer, and may not be real.", "rev-vdW-DF2": 0.0, "r²SCAN+rVV10": 0.0, "optB88-vdW": 0.0, "RPBE": 0.0}, {"member": "NiSi(111)", "note": "The precursor's carbon has no sink in the model's main runs, so any that stays shuts the face, and limits the growth by assumption. A lack of deposition by the precursor alone, or a window's upper end, is therefore no sign that it's stable. In the other limit, if its carbon can also become graphite with no barrier, which may be too easy, the precursor alone first goes on depositing at 525 °C in rev-vdW-DF2. Only bare C atoms and chains become graphite, so any other fragments can jam the face, and delay that by over 100 K. ", "rev-vdW-DF2": 0.0, "r²SCAN+rVV10": 0.0, "optB88-vdW": 0.0, "RPBE": 0.0}, {"member": "NiSi₂(111)", "note": "Any metal from the precursor by itself grows at this compound face's rates, though it would soon cover the face, so such growth may be false. The precursor's carbon has no sink in the model's main runs, so any that stays shuts the face, and limits the growth by assumption. A lack of deposition by the precursor alone, or a window's upper end, is therefore no sign that it's stable. In the other limit, if its carbon can also become graphite with no barrier, which may be too easy, the precursor alone first goes on depositing at 625 °C in rev-vdW-DF2. Only bare C atoms and chains become graphite, so any other fragments can jam the face, and delay that by over 100 K. Near or below the simulated amounts of Cl*, DFT's layers rebuild the face or react, so their saturation is unsure, and a real face may go on reacting.", "rev-vdW-DF2": 0.0, "r²SCAN+rVV10": 0.0, "optB88-vdW": 0.0, "RPBE": 0.0}, {"member": "δ-Ni₂Si(100)", "note": "The precursor's carbon has no sink in the model's main runs, so any that stays shuts the face, and limits the growth by assumption. A lack of deposition by the precursor alone, or a window's upper end, is therefore no sign that it's stable. In the other limit, if its carbon can also become graphite with no barrier, which may be too easy, the precursor alone first goes on depositing at 450 °C in rev-vdW-DF2. Only bare C atoms and chains become graphite, so any other fragments can jam the face, and delay that by over 100 K. ", "rev-vdW-DF2": 0.0, "r²SCAN+rVV10": 0.0, "optB88-vdW": 0.0, "RPBE": 0.0}], "agreement": {"margin": 25.0, "all methods but RPBE": {"on_each_member's_sign": {"agree": 0, "disagree": 0, "too_close_to_tell": 4}, "on_each_pair's_order": {"agree": 0, "disagree": 0, "too_close_to_tell": 6}}, "all methods": {"on_each_member's_sign": {"agree": 0, "disagree": 0, "too_close_to_tell": 4}, "on_each_pair's_order": {"agree": 0, "disagree": 0, "too_close_to_tell": 6}}, "r²SCAN+rVV10 against rev-vdW-DF2": {"on_each_member's_sign": {"agree": 0, "disagree": 0, "too_close_to_tell": 4}, "on_each_pair's_order": {"agree": 0, "disagree": 0, "too_close_to_tell": 6}, "mean_difference": 0.0, "mean_absolute_difference_as_percent_of_the_mean_size": null, "mean_absolute_difference_in_changes_between_members_as_percent_of_their_mean_size": null}, "optB88-vdW against rev-vdW-DF2": {"on_each_member's_sign": {"agree": 0, "disagree": 0, "too_close_to_tell": 4}, "on_each_pair's_order": {"agree": 0, "disagree": 0, "too_close_to_tell": 6}, "mean_difference": 0.0, "mean_absolute_difference_as_percent_of_the_mean_size": null, "mean_absolute_difference_in_changes_between_members_as_percent_of_their_mean_size": null}, "RPBE against rev-vdW-DF2": {"on_each_member's_sign": {"agree": 0, "disagree": 0, "too_close_to_tell": 4}, "on_each_pair's_order": {"agree": 0, "disagree": 0, "too_close_to_tell": 6}, "mean_difference": 0.0, "mean_absolute_difference_as_percent_of_the_mean_size": null, "mean_absolute_difference_in_changes_between_members_as_percent_of_their_mean_size": null}}}]}